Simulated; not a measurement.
{"material": "Fm-3m Ir(100) on F-43m NbFeSb(100)", "family": "metals on semiconductors and insulators", "design": {"substrate": "NbFeSb", "film": "Ir", "fit": 1}, "method": "One abrupt interface between two stoichiometric slabs in vacuum, at 0 K, with the film strained to the substrate. Indices are on the axes of each space group's standard setting. Each crystal was relaxed beforehand in r²SCAN+rVV10 in VASP. The learned potential PET-MAD ranked its faces and endings, and with D3 chose the arrangement, and but for magnetic metals and some other magnets set the film's thinning and inner displacements and each slab's far face, which DFT holds as they are. r²SCAN+rVV10 in our DFT code (PAW, 480 eV, dipole correction) relaxed up to 6 Å on each side of the interface, and the same atoms of each slab alone, for up to three pairs of endings. The values are those of the pair with the highest work of separation less the cost of its two cuts, which is the potential's less what the bare slabs gain in DFT. Band edges are those of the unstrained bulk crystals in HSE06, plus any spin–orbit shift from r²SCAN in VASP, lined up by the atoms' potentials in each slab's middle, and followed to the interface along any field there.", "check_against_measurements": {"summary": "The barriers were compared with published measurements on 249 pairs, whatever face was measured and with a pair's two barriers related by its measured gap, and were 0.45 eV off for electrons and 0.53 for holes (root mean square), with the largest misses on wide gaps. Their differences between two substrates under one metal beat predicting none, though for electrons only narrowly without the gaps of over 5 eV, but those between two metals on one substrate didn't: they were 0.44 eV off against 0.38, though 70% of those measured at 0.2 eV or more had the right sign. The works were compared with those of 62 pairs, mostly from liquid drops on ceramics or glass and then raised by 28% (the median by which the solid metals' calculated surface energies exceed their liquids' measured surface tensions), and were 0.76 J/m² too high on average, most of all on nitrides, SiC and diamond, and their differences were worse than predicting none (1.04 against 0.54 J/m²). The dipole is unchecked. Where two metals' barriers were calculated to differ by 0.65 eV or more, the measured difference was typically a third of that, so a ranking of metals is the calculation's, and may not hold in real contacts. The 25 electron barriers that were calculated at 0.6 eV or less, with 1.5 eV or more for holes, were 0.5 eV too low on average. About a fifth of the library was added after this comparison: most of its magnets, ordered alloys and semimetals, every crystal of over 24 atoms, and those with Pr, Nd or a noble gas. Eleven electron barriers with those metals, seven of them Cr's, were then 0.77 eV off, or 0.43 without Cr on BN, which was 2.2 eV too low. Three more were stopped unfinished.", "properties": {"electron barrier": {"bar": "missed, with an error in a change of substrate of 0.63 eV, against a bar of 0.40 and 1.31 for predicting no change", "least_change_taken_as_resolved": "0.65 eV"}, "hole barrier": {"bar": "missed, with an error in a change of substrate of 0.80 eV, against a bar of 0.40 and 1.71 for predicting no change", "least_change_taken_as_resolved": "0.8 eV"}}, "failed": {"a barrier's change between two metals on one substrate": "an error of 0.44 eV, against a bar of 0.40 and 0.38 for predicting no change", "work of separation": "an error in a change of 1.04 J/m², against a bar of 0.45 and 0.54 for predicting no change"}}, "known_limit": "Against measurements of liquid metals on crystals with a gap, this method's works of separation did worse than predicting no change. They are those of ideal, clean faces, and can be many times the measured ones, above all on diamond, SiC and nitrides. Our DFT code often warns that a k-mesh, which is shifted off Γ, lacks the crystal's symmetry. For 107 bulk crystals with that warning, the HSE06 gaps were within 0.1 eV of VASP's. Its effect on the slabs is untested.", "warnings": ["Nothing tests how far the two crystals would react in time, or whether this interface could be grown. Other faces, endings or oxygen contents can give very different values."], "caution": "Some of these results are doubtful; see the notes after them.", "substrate": {"formula": "NbFeSb", "space_group": "F-43m", "lattice_lengths_A": [5.91, 5.91, 5.91], "face": "(100)", "cells_in_the_ending": 2, "outer_planes_before_relaxing": "Fe, Nb₂Sb₂ at 1.5 Å, Fe₂ at 3.0 Å", "on_the_relaxed_bare_face": "each element's outermost atom lies at a depth of 0.0 Å for Fe, 1.0 Å for Sb and 1.2 Å for Nb", "hse06_gap_eV": 1.26, "r2scan_rvv10_gap_without_spin_orbit_coupling_eV": 0.75, "spin_orbit_coupling_included": true, "bare_ionisation_energy_eV": 4.52, "bare_electron_affinity_eV": 3.26}, "film": {"formula": "Ir", "space_group": "Fm-3m", "lattice_lengths_A": [3.833, 3.833, 3.833], "face": "(100)", "cells_in_the_ending": 1, "outer_planes_before_relaxing": "Ir, Ir at 1.9 Å", "note": "The lattice lengths are the unstrained crystal's, and the bare levels the strained film's.", "bare_work_function_eV": 5.76}, "fit": "5 cells of Ir(100) on 2 of NbFeSb(100), with [031] along [001], in 34.9 Å² and 83 atoms; the film is strained by −2.5% and −2.5% in the plane and +1.9% along its normal", "values": {"electron_barrier_eV": 0.56, "hole_barrier_eV": 0.69, "work_of_separation_J_per_m2": 4.92, "shortest_distance_across_A": 2.46, "interface_dipole_eV": 1.93}, "standard_errors": {}, "definitions": {"electron_barrier_eV": "The substrate's conduction edge less the Fermi level.", "hole_barrier_eV": "The Fermi level less the substrate's valence edge.", "work_of_separation_J_per_m2": "The energy to part the interface into two relaxed slabs, with the film still strained.", "shortest_distance_across_A": "The shortest distance between an atom of the substrate and one of the film.", "interface_dipole_eV": "How far joining raises the film's levels against the substrate's, from where a common vacuum level puts them."}, "search": ["the learned potential PET-MAD, with D3's dispersion, relaxed 32 placings, and has a work of separation of 4.67 J/m² for this one", "NbFeSb(100) is made neutral by a partly filled outer plane, and ends, before relaxing and in 2 cells of its face, in Fe, Nb₂Sb₂ at 1.5 Å, Fe₂ at 3.0 Å"], "other_endings": [], "bonding": "shortest distance across 2.46 Å (Ir–Fe, the film's atom first); contacts within 1.17 times their covalent radii and 0.7 Å of both atoms' shortest: Ir–Fe 11.5 per nm² at 2.46–2.49 Å, Ir–Sb 11.5 per nm² at 2.70–2.90 Å, Ir–Nb 11.5 per nm² at 2.71–2.83 Å", "structure": {"cell_A": [[4.179, 4.179, 0.0], [-4.179, 4.179, 0.0], [0.0, 0.0, 50.4]], "symbols": "Fe Nb Sb Nb Sb Fe Fe Nb Sb Nb Sb Fe Fe Nb Sb Nb Sb Fe Fe Nb Sb Nb Sb Fe Fe Nb Sb Nb Sb Fe Fe Nb Sb Nb Sb Fe Fe Nb Sb Nb Sb Fe Fe Nb Sb Nb Sb Fe Ir Ir Ir Ir Ir Ir Ir Ir Ir Ir Ir Ir Ir Ir Ir Ir Ir Ir Ir Ir Ir Ir Ir Ir Ir Ir Ir Ir Ir Ir Ir Ir Ir Ir Ir", "substrate_atoms": 48, "positions_from_the_learned_potential_A": [[2.09, 4.18, 7.11], [2.09, 2.29, 8.43], [-0.23, 4.18, 8.11], [2.09, 6.07, 8.43], [-3.96, 4.18, 8.11], [-0.0, 2.09, 9.79], [0.0, 6.27, 9.79], [-4.17, 4.18, 11.21], [2.09, 6.27, 11.29], [-0.01, 4.18, 11.21], [2.09, 2.09, 11.29], [2.09, 4.18, 12.73], [-2.09, 4.18, 12.73], [-2.09, 6.27, 14.21], [-0.0, 4.18, 14.21], [2.09, 6.27, 14.21], [0.0, 0.0, 14.21], [0.0, 2.09, 15.69], [-0.0, 6.27, 15.69], [-0.0, 0.0, 17.16], [2.09, 6.27, 17.16], [0.0, 4.18, 17.16], [-2.09, 6.27, 17.16], [2.09, 4.18, 18.64], [-2.09, 4.18, 18.64], [-2.09, 6.27, 20.12], [0.0, 4.18, 20.12], [-2.09, 2.09, 20.12], [-4.18, 4.18, 20.12], [-0.0, 2.09, 21.6], [-0.0, 6.27, 21.6], [-0.0, 0.0, 23.07], [-2.09, 2.09, 23.07], [0.0, 4.18, 23.07], [-2.09, 6.27, 23.07], [2.09, 4.18, 24.55], [-2.09, 4.18, 24.55], [2.09, 2.1, 26.01], [-0.01, 4.18, 26.04], [2.09, 6.26, 26.02], [-4.17, 4.18, 26.04], [0.0, 2.09, 27.48], [0.0, 6.27, 27.5], [-4.15, 4.16, 29.02], [2.11, 6.24, 28.95], [-0.02, 4.2, 29.01], [2.07, 2.13, 28.94], [-2.09, 4.18, 30.21], [0.42, 7.52, 43.29], [1.25, 5.85, 41.41], [0.42, 7.53, 39.45], [1.25, 5.86, 37.49], [0.43, 7.52, 35.54], [1.28, 5.85, 33.6], [0.32, 7.52, 31.7], [-1.25, 2.51, 43.29], [-0.42, 0.84, 41.41], [-1.25, 2.51, 39.45], [-0.42, 0.84, 37.49], [-1.24, 2.52, 35.54], [-0.42, 0.81, 33.59], [-1.25, 2.45, 31.7], [-0.42, 5.02, 43.29], [0.42, 3.35, 41.41], [-0.42, 5.02, 39.45], [0.42, 3.35, 37.49], [-0.43, 5.03, 35.54], [0.42, 3.37, 33.6], [-0.32, 5.02, 31.71], [2.09, 4.18, 43.29], [-1.25, 6.69, 41.41], [2.09, 4.18, 39.45], [-1.26, 6.69, 37.49], [2.09, 4.18, 35.52], [-1.28, 6.69, 33.6], [2.09, 4.18, 30.69], [1.26, 1.67, 43.29], [-2.09, 4.18, 41.41], [1.25, 1.68, 39.45], [-2.09, 4.19, 37.49], [1.24, 1.67, 35.54], [-2.09, 4.18, 33.57], [1.25, 1.74, 31.7]], "relaxed_positions_A": [[2.09, 4.18, 7.11], [2.09, 2.29, 8.43], [-0.23, 4.18, 8.11], [2.09, 6.07, 8.43], [-3.96, 4.18, 8.11], [-0.0, 2.09, 9.79], [0.0, 6.27, 9.79], [-4.17, 4.18, 11.21], [2.09, 6.27, 11.29], [-0.01, 4.18, 11.21], [2.09, 2.09, 11.29], [2.09, 4.18, 12.73], [-2.09, 4.18, 12.73], [-2.09, 6.27, 14.21], [0.0, 4.18, 14.21], [2.09, 6.27, 14.21], [0.0, 0.0, 14.21], [0.0, 2.09, 15.69], [0.0, 6.27, 15.69], [0.0, 0.0, 17.16], [2.09, 6.27, 17.16], [0.0, 4.18, 17.16], [-2.09, 6.27, 17.16], [2.09, 4.18, 18.64], [-2.09, 4.18, 18.64], [-2.09, 6.27, 20.12], [0.0, 4.18, 20.12], [-2.09, 2.09, 20.12], [-4.18, 4.18, 20.12], [0.0, 2.09, 21.6], [0.0, 6.27, 21.6], [0.0, 0.0, 23.07], [-2.09, 2.09, 23.07], [0.0, 4.18, 23.07], [-2.09, 6.27, 23.07], [2.09, 4.18, 24.55], [-2.09, 4.18, 24.55], [2.09, 2.1, 26.02], [-0.01, 4.18, 26.04], [2.09, 6.26, 26.02], [-4.17, 4.18, 26.04], [-0.0, 2.09, 27.5], [-0.0, 6.27, 27.52], [-4.14, 4.16, 29.03], [2.1, 6.23, 28.95], [-0.04, 4.2, 29.03], [2.08, 2.13, 28.95], [-2.09, 4.18, 30.18], [0.42, 7.52, 43.31], [1.25, 5.85, 41.43], [0.42, 7.52, 39.47], [1.25, 5.85, 37.51], [0.43, 7.52, 35.56], [1.27, 5.84, 33.63], [0.33, 7.52, 31.72], [-1.25, 2.51, 43.31], [-0.42, 0.84, 41.43], [-1.25, 2.51, 39.47], [-0.42, 0.84, 37.51], [-1.25, 2.52, 35.56], [-0.41, 0.82, 33.61], [-1.25, 2.45, 31.71], [-0.41, 5.01, 43.31], [0.42, 3.34, 41.43], [-0.42, 5.02, 39.47], [0.42, 3.35, 37.51], [-0.43, 5.02, 35.56], [0.41, 3.36, 33.61], [-0.33, 5.02, 31.72], [2.09, 4.18, 43.31], [-1.25, 6.69, 41.43], [2.09, 4.18, 39.47], [-1.25, 6.69, 37.51], [2.09, 4.18, 35.55], [-1.27, 6.7, 33.63], [2.09, 4.18, 30.71], [1.26, 1.67, 43.31], [-2.09, 4.18, 41.43], [1.25, 1.67, 39.47], [-2.09, 4.18, 37.51], [1.25, 1.67, 35.56], [-2.09, 4.18, 33.57], [1.25, 1.74, 31.71]], "largest_force_eV_per_A": 0.071}, "notes_on_the_results": {"warnings": ["Alone, the slab of NbFeSb has states deep in its gap, as a face that isn't fully reconstructed does. Its bare levels, the dipole and the work may therefore be far from a real surface's, and so may the line-up where the crystals hardly bond.", "The crystals have begun to react or mix, and the values include that. These atoms have lost at least half of their shortest bonds to their own crystal, and are bonded to the other: 1 Ir of Ir (from Ir to Sb)."]}, "run_times": ["structure search with the learned potential PET-MAD and D3 (83 atoms): 156 s on 16 vCPUs (AMD EPYC).", "r²SCAN+rVV10 potentials and edges of a bulk crystal in our DFT code (3 atoms): 3 s on 16 vCPUs (AMD EPYC).", "HSE06 band edges of a bulk crystal in our DFT code (3 atoms): 11 s on 16 vCPUs (AMD EPYC).", "r²SCAN+rVV10 relaxation of a slab in our DFT code, 3 runs (35 to 83 atoms): 46 to 342 s each on 16 vCPUs (AMD EPYC, Intel Xeon).", "r²SCAN+rVV10 single point of a slab in our DFT code, 3 runs (35 to 83 atoms): 62 to 350 s each on 16 vCPUs (AMD EPYC, Intel Xeon)."]}